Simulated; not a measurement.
{"material": "P-3m1 ZrSe₂(0001) on P-3m1 ZrS₂(0001)", "family": "junctions of semiconductors and insulators", "design": {"substrate": "ZrS2", "film": "ZrSe2", "fit": 1}, "method": "One abrupt interface between two stoichiometric slabs in vacuum, at 0 K, with the film strained to the substrate. Indices are on the axes of each space group's standard setting. Each crystal was relaxed beforehand in r²SCAN+rVV10 in VASP. The learned potential PET-MAD ranked its faces and endings, and with D3 chose the arrangement, and but for magnetic metals and some other magnets set the film's thinning and inner displacements and each slab's far face, which DFT holds as they are. r²SCAN+rVV10 in our DFT code (PAW, 480 eV, dipole correction) relaxed up to 6 Å on each side of the interface, and the same atoms of each slab alone, for up to three pairs of endings. The values are those of the pair with the highest work of separation less the cost of its two cuts, which is the potential's less what the bare slabs gain in DFT. Band edges are those of the unstrained bulk crystals in HSE06, plus any spin–orbit shift from r²SCAN in VASP, lined up by the atoms' potentials in each slab's middle, and followed to the interface along any field there.", "check_against_measurements": {"summary": "The valence offsets were compared with published measurements on 103 pairs, whatever face was measured, and the conduction offsets on 40, many of them derived from measured gaps. They were 0.91 and 0.93 eV off (root mean square). Half of the valence offsets were within 0.38 eV, but 19 missed by over 1 eV, and the worst by 3.9 eV. Sorted afterwards, those with a face that is said to be made neutral by a partly filled plane, or with a warning of a field, did no better than predicting no change, and those with a gap of over 6 eV were about 1.2 eV off. The work and the dipole are unchecked. About a fifth of the library was added after this comparison: most of its magnets, ordered alloys and semimetals, every crystal of over 24 atoms, and those with Pr, Nd or a noble gas.", "properties": {"valence offset": {"bar": "missed, with a mean error in a change of 0.92 eV, against a bar of 0.35 and 1.76 for predicting no change", "least_change_taken_as_resolved": "0.95 eV"}, "conduction offset": {"bar": "missed, with a mean error in a change of 0.70 eV, against a bar of 0.35 and 1.42 for predicting no change", "least_change_taken_as_resolved": "0.95 eV"}}}, "warnings": ["Nothing tests how far the two crystals would react in time, or whether this interface could be grown. Other faces, endings or oxygen contents can give very different values."], "substrate": {"formula": "ZrS2", "space_group": "P-3m1", "lattice_lengths_A": [3.678, 3.678, 5.856], "face": "(0001)", "cells_in_the_ending": 1, "outer_planes_before_relaxing": "S, Zr at 1.4 Å, S at 2.9 Å", "on_the_relaxed_bare_face": "each element's outermost atom lies at a depth of 0.0 Å for S and 1.4 Å for Zr", "hse06_gap_eV": 1.67, "r2scan_rvv10_gap_without_spin_orbit_coupling_eV": 1.17, "spin_orbit_coupling_included": true, "bare_ionisation_energy_eV": 6.84, "bare_electron_affinity_eV": 5.17}, "film": {"formula": "ZrSe2", "space_group": "P-3m1", "lattice_lengths_A": [3.796, 3.796, 6.192], "face": "(0001)", "cells_in_the_ending": 1, "outer_planes_before_relaxing": "Se, Zr at 1.6 Å", "on_the_relaxed_bare_face": "each element's outermost atom lies at a depth of 0.0 Å for Se and 1.6 Å for Zr", "note": "The lattice lengths are the unstrained crystal's, and the bare levels the strained film's.", "hse06_gap_eV": 0.85, "r2scan_rvv10_gap_without_spin_orbit_coupling_eV": 0.6, "spin_orbit_coupling_included": true, "bare_ionisation_energy_eV": 5.81, "bare_electron_affinity_eV": 4.97}, "fit": "1 cell of ZrSe₂(0001) on 1 of ZrS₂(0001), with [1-210] along [11-20], in 11.7 Å² and 24 atoms; the film is strained by −3.1% and −3.1% in the plane and +3.3% along its normal", "values": {"valence_offset_eV": 1.08, "conduction_offset_eV": 0.26, "work_of_separation_J_per_m2": 0.33, "shortest_distance_across_A": 3.62, "interface_dipole_eV": 0.05, "alignment": "staggered (type II), with the lower conduction edge in ZrS₂ and the higher valence edge in ZrSe₂"}, "standard_errors": {}, "definitions": {"valence_offset_eV": "The film's valence edge less the substrate's.", "conduction_offset_eV": "The film's conduction edge less the substrate's.", "work_of_separation_J_per_m2": "The energy to part the interface into two relaxed slabs, with the film still strained.", "shortest_distance_across_A": "The shortest distance between an atom of the substrate and one of the film.", "interface_dipole_eV": "How far joining raises the film's levels against the substrate's, from where a common vacuum level puts them."}, "search": ["the learned potential PET-MAD, with D3's dispersion, relaxed 32 placings, and has a work of separation of 0.35 J/m² for this one", "ZrS₂ ends, before relaxing and in one cell of its face, in S, Zr at 1.4 Å, S at 2.9 Å", "ZrSe₂ ends, before relaxing and in one cell of its face, in Se, Zr at 1.6 Å"], "other_endings": [], "bonding": "shortest distance across 3.62 Å (Se–S, the film's atom first); contacts within 1.17 times their covalent radii and 0.7 Å of both atoms' shortest: none", "structure": {"cell_A": [[3.678, 0.0, 0.0], [-1.839, 3.185, 0.0], [0.0, 0.0, 60.48]], "symbols": "S Zr S S Zr S S Zr S S Zr S Se Zr Se Se Zr Se Se Zr Se Se Zr Se", "substrate_atoms": 12, "positions_from_the_learned_potential_A": [[1.84, 1.05, 7.55], [1.84, 3.17, 8.98], [-0.0, 2.12, 10.42], [1.84, 1.06, 13.34], [0.0, 0.0, 14.78], [0.0, 2.12, 16.22], [1.84, 1.06, 19.2], [0.0, 0.0, 20.64], [0.0, 2.12, 22.08], [1.81, 1.05, 25.0], [1.81, 3.17, 26.44], [-0.03, 2.11, 27.88], [-0.08, 2.09, 52.93], [1.76, 3.14, 51.32], [1.76, 1.03, 49.7], [-0.08, 2.09, 46.69], [1.76, 3.15, 45.07], [1.76, 1.03, 43.45], [-0.08, 2.09, 40.29], [1.76, 3.15, 38.67], [1.76, 1.03, 37.05], [-0.06, 2.11, 34.05], [1.78, 3.16, 32.43], [1.78, 1.05, 30.82]], "relaxed_positions_A": [[1.84, 1.05, 7.55], [1.84, 3.17, 8.98], [-0.0, 2.12, 10.42], [1.84, 1.06, 13.34], [0.0, 0.0, 14.78], [0.0, 2.12, 16.22], [1.84, 1.06, 19.2], [0.0, 0.0, 20.64], [0.0, 2.12, 22.08], [1.81, 1.05, 25.0], [1.81, 3.17, 26.44], [-0.03, 2.11, 27.88], [-0.08, 2.09, 52.93], [1.76, 3.14, 51.32], [1.76, 1.03, 49.7], [-0.08, 2.09, 46.69], [1.76, 3.15, 45.07], [1.76, 1.03, 43.45], [-0.08, 2.09, 40.29], [1.76, 3.15, 38.67], [1.76, 1.03, 37.05], [-0.06, 2.11, 34.05], [1.78, 3.16, 32.43], [1.78, 1.05, 30.82]], "largest_force_eV_per_A": 0.069}, "notes_on_the_results": {"warnings": ["In the slab of ZrSe₂, the elements' potentials have shifted from the bulk's by amounts that differ by 0.33 eV, and their mean places its edges."]}, "run_times": ["structure search with the learned potential PET-MAD and D3 (24 atoms): 59 s on 16 vCPUs (Intel Xeon).", "r²SCAN+rVV10 potentials and edges of a bulk crystal in our DFT code, 2 runs (3 atoms): 6 to 11 s each on 16 vCPUs (AMD EPYC, Intel Xeon).", "HSE06 band edges of a bulk crystal in our DFT code, 2 runs (3 atoms): 7 to 8 s each on 16 vCPUs (AMD EPYC).", "r²SCAN+rVV10 relaxation of a slab in our DFT code, 3 runs (12 to 24 atoms): 11 to 29 s each on 16 vCPUs (AMD EPYC).", "r²SCAN+rVV10 single point of a slab in our DFT code, 3 runs (12 to 24 atoms): 7 to 23 s each on 16 vCPUs (AMD EPYC)."]}